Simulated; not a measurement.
{"formula": "Ba3VBS7", "space_group": "Pnma", "property": "effective masses", "method": {"name": "r²SCAN+rVV10 without spin–orbit coupling or phonons, as the bare bands' conductivity masses, averaged over each edge's carriers at 300 K", "program": "The DFT code and BoltzTraP2 26.3.1"}, "notes": ["A carrier's mass is the harmonic mean over directions.", "The distance to the next band is the least at one k-point, among the states within 0.1 eV of the edge.", "Coordinates of k are in the reciprocal axes of the conventional cell.", "The remaining notes are on the crystal's structure and ground state.", "The gap in r²SCAN+rVV10 is typically 20 to 30% too narrow, by our tests."], "caution": "Some of these results are doubtful; see the notes after them.", "structure": {"cell": {"a": 8.863, "b": 6.599, "c": 21.167}, "sites": [["Ba", "4c", 0.0075, 0.25, 0.1037], ["Ba", "4c", 0.412, 0.25, 0.7751], ["Ba", "4c", 0.4911, 0.25, 0.0774], ["V", "4c", 0.2373, 0.25, 0.9424], ["B", "4c", 0.2621, 0.25, 0.2258], ["S", "4c", 0.0953, 0.25, 0.8604], ["S", "4c", 0.2076, 0.25, 0.3091], ["S", "4c", 0.4744, 0.25, 0.9197], ["S", "8d", 0.2038, 0.5084, 1.0005], ["S", "8d", 0.2189, 0.5159, 0.6815]], "relaxed_in": "r²SCAN+rVV10", "starting_structure": "a guess, made by putting other elements into another crystal's structure, and relaxing or resizing it with learned potentials"}, "values": {"electron_mass_mₑ": 3.4, "electron_masses_by_direction_mₑ": {"along b": 1.6, "along a": 4.7, "along c": 50}, "electron_density_of_states_mass_mₑ": 4.5, "effective_density_of_conduction_states_at_300_K_per_cm3": 2.4e+20, "conduction_bottom_at": "zone-boundary point k = (0.5, 0, 0.5)", "distance_to_the_next_conduction_band_eV": 0.0, "hole_mass_mₑ": 1.3, "hole_masses_by_direction_mₑ": {"along b": 0.46, "along a": 11, "along c": 11}, "hole_density_of_states_mass_mₑ": 3.3, "effective_density_of_valence_states_at_300_K_per_cm3": 1.5e+20, "valence_top_at": "near k = (0.17, 0, 0)", "distance_to_the_next_valence_band_eV": 0.0}, "ground_state": {"method": "r²SCAN+rVV10", "program": "dft", "energy_above_hull_meV_per_atom": 0, "magnetic_order": "none"}, "notes_on_the_results": {"notes": ["Two bands meet at the conduction bottom, to within 5 meV."], "on_the_method": {"known_error": "We have no test on bands as narrow as its electrons', whose masses depend strongly on the functional, and whose real carriers often hop as small polarons, while in our tests the holes' masses of nine semiconductors were 13% off HSE06's."}}, "run_times": {"this_property": ["r²SCAN+rVV10 single point with band energies, 7 runs (48 atoms, 8 k-points): from 13 s (bands at 2 k-points) to 9.8 min (bands at 320 k-points) on 16 vCPUs (AMD EPYC), summing to 16 min.", "BoltzTraP2, band interpolation and Boltzmann transport (48 atoms, 18 bands, 260 irreducible k-points): 8 s on 4 vCPUs (AMD EPYC).", "Together these used 4.3 vCPU-hours."]}}